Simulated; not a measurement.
{"film": "amorphous In–Mg oxide (In:Mg = 5:1)", "defect": "one H in an oxygen vacancy", "series": "Single H atoms in oxygen vacancies in amorphous In–Mg oxide (In:Mg = 5:1), from site to site", "method": "Plane-wave PAW DFT in our DFT code, at the one k-point (¼, ¼, ¼) and at the film's own fixed lattice. r²SCAN found the structures, with the middle of a smooth cutoff at 330 eV in the searches and then at 540 eV. HSE06, DD-PBE0 and HISS are single points at those structures, at 510 eV. DD-PBE0 has 1/ε∞ = 0.254 of exact exchange, by the film's calculated ε∞, and HISS is a double range-separated hybrid. An even number of electrons was relaxed without spin, and then tested for a lower magnetic state in r²SCAN, but in the hybrids only at saddles with a narrow gap. \"HSE06, relaxed\" is no single point, but has each structure converged again in HSE06. At each charge DFT relaxed starting structures about the site, and for a full shell that stayed there a learned potential proposed more. The lowest form at the site was taken, which needn't be the lowest in the cell. Where hops were searched, it then settled, step by step, into any lower minimum that it reaches with its electrons kept, either over less than 0.2 eV or, if that minimum is no hop away, by a way no higher than its lowest hop. Values are for the settled form unless they say otherwise. Only forms with the H on metal were searched, and a hydroxyl beside trapped electrons may lie lower, as one did by 1.1 eV in r²SCAN in a cell of amorphous SnO₂. Further electrons count as the defect's if a metal within 4.2 Å of the H has a good share of them, so their trap may be a new bond beside it. Some starts at −1 moved metals, an O or the H by 1 to 3 Å to make room for one, and how fast such a form arises is unknown. The learned potential followed up only the first round of those starts, and only where that gave a new or lower form. A hop moves an O or H by over 1.5 Å to another site, or changes what an H is bonded to. It keeps any trapped electrons at every minimum and saddle on its way, and in r²SCAN has a barrier back of at least 0.15 eV. Its barrier is r²SCAN's highest saddle over the start, with no zero-point energy or correction for images. Where it has several, those within 0.1 eV of that one were tested too, and some lower ones, as where its prefactor is large. Its rate adds the waiting time over any of them that lengthens the wait by a quarter or more in some method. An untested one may still be the slowest. A rate is along that one way, and counts no time in any minimum but the start. A hop's end may fall further. A single hop may be undone, so these aren't the activation energies of diffusion. Climbing-image nudged elastic bands (NEBs) ran towards the likeliest neighbouring minima. A saddle was sought at each hump, and any that converged was relaxed down both sides, until saddles, or NEBs with no hump, joined the two ends, or a few rounds had run. The lowest hops found are given, with each sort of end in turn. Rates are from harmonic transition-state theory with quantum modes and no thermal expansion, times Skodje and Truhlar's tunnelling factor for a parabolic barrier. A prefactor is one saddle's rate divided by exp(−barrier/kT), so it includes the zero-point energy, which the barrier leaves out. Every method's rate has r²SCAN's prefactor, in which any other mode within 15 cm⁻¹ of zero counts as 15. The modes are the whole cell's, at the lower cutoff. Structures and charges are r²SCAN's. A metal counts as bonded to O and to H within 2.65 and 2.45 Å for In and 2.65 and 2.45 Å for Mg. A bond to O is broken or made if it passes that by 0.15 Å on both sides. Coordinates are in Å from the O, the vacant site, the H or the middle of two H.", "film's_making": "The film is modelled by 6 cubic and periodic cells of 145 atoms, with no surface and no hydrogen of their own. They're fully oxidised (In at +3, Mg at +2), so no cation dopes them, and they have no carriers. A learned potential cooled each from a melt, at 30 K/ps from 1,900 to 700 K, at no pressure. Its cations began mixed at random, and cells so small can't show whether they would separate. 2 more of this film's cells were dropped for beginning to crystallise. r²SCAN relaxed the cells to zero pressure, though a cube keeps a shear stress, mostly of 1 to 2 GPa, and aged them: it put a vacancy (neutral, and +2) or a proton at each O, or a hydride beside each metal atom, relaxed, undid that and relaxed again, and kept forms that were over 0.04 eV lower with no O–O or metal–metal bond. A wider search can still find lower ones. A sputtered or ALD film isn't made so, and its structure may differ.", "known_errors": "A random sample of defects was repeated, across some tens of amorphous oxides of In or Sn with various other cations. At the same structures, 55 r²SCAN barriers differed in VASP by 0.04 eV (root mean square; 5% of their mean). Against the RPA at the same structures, 227 barriers differed by 14% of their mean in r²SCAN, 8% in HSE06, 7% in DD-PBE0 and 18% in HISS (root mean squares). On average r²SCAN's were 7% lower, and HISS's 7% higher. The following tests are of the same methods in amorphous In–Ga–Zn oxides, and not in this film. At 34 sites r²SCAN's search was repeated with twice the effort and another seed. Of their 50 lowest barriers, 37 stayed within 0.05 eV. The rest moved by a median of 24%, and three several-fold, mostly as the defect began in another form. At the full cutoff and with opposite finite differences, 12 hops' r²SCAN prefactors moved by 0.08 of a decade (root mean square; 20%), but the harmonic approximation itself wasn't tested. Converged again in cells eight times as large, in r²SCAN at the lower cutoff, 61 barriers moved by 0.10 eV (root mean square; 12% of their mean), and most where the defect rearranges the film widely. Nine more had saddles whose filled level lay over r²SCAN's conduction edge or within 0.3 eV of it, and at least four of those ionised. Even with their electrons kept at the defect, the nine fell by 25% on average (17% in HSE06 at those structures), and two by over 75%.", "lab_check": "Nothing that this method gives for defects in this film has been checked against measurements. Against six measured amorphous oxides with Sn or Mg, HSE06's gaps were on average 31% too narrow, and HISS's and DD-PBE0's 12 and 15% off (root mean squares). What follows is of the same method in oxides of In, Ga and Zn alone. We found no measured barrier or rate that is known to be this defect's, so these values are unchecked. Models of films' anneals and transistors' drift that were built on like calculations have missed their tests against measurements.", "cell": {"atoms": "In50 Mg10 O85", "side_Å": 12.32, "film's_density_g/cm³": 6.47}, "site": "cell 3, site 134 (In3Mg), an O that was chosen at random, apart from its cell's others", "charges": [{"charge": "+1", "start": {"vacant_O_site_in_the_perfect_film": {"its_metals_(and_how_many_O_each_has)": "In at 2.12 Å (6 O), Mg at 2.18 Å (6 O), In at 2.27 Å (6 O), In at 2.28 Å (6 O)", "Bader_charge_e": -1.35, "electron's_potential_energy_over_the_mean_at_O_eV": 0.57}, "hydrogen_is": "H on metal", "hydrogen": [{"nearest_O_Å": 2.608, "its_metals": "In at 1.90 Å (5 O), In at 2.43 Å (5 O)", "Bader_charge_e": -0.51}]}, "search": "36 relaxations at neighbouring places, 7 NEBs and 9 saddles", "ionising": "It can give electrons to the conduction band, as it becomes a hydroxyl. In r²SCAN the lowest such way found has its top 1.17 eV over the start. That is only an upper bound, and has no rate, since the band lies well over its true edge at this k-point. That way is lower than any hop that was found at this charge, so in r²SCAN it would probably ionise first.", "hops": [{"hop": "H moves among the metals", "saddles_on_the_way": 1, "H_moves_Å": [3.82], "film's_change": {"furthest_move": "O by 1.10 Å", "move_over_0.5_Å": "2 O", "bonds_broken": "2 In–O", "bonds_made": "1 In–O"}, "saddle": {"its_unstable_mode_moves_most": "H", "hydrogen": [{"nearest_O_Å": 2.145, "its_metals": "In at 1.78 Å (4 O), In at 1.83 Å (4 O), In at 2.34 Å (5 O)", "Bader_charge_e": -0.41}], "atoms_within_3.5_Å_of_the_moving_H_xyz": "H 0.00 0.00 0.00; In -0.84 -1.37 0.77; In 0.87 1.54 0.46; O 1.80 0.39 -1.09; In 0.16 -0.05 -2.33; O -1.54 0.28 1.81; O -1.41 -1.30 -1.44; O -0.59 1.90 -2.08; O 0.84 -2.14 1.93; O -0.72 2.97 0.88; O 2.11 1.41 2.09", "imaginary_wavenumber_cm⁻¹": 182}, "end": {"hydrogen_is": "H on metal", "hydrogen": [{"nearest_O_Å": 2.264, "its_metals": "In at 1.81 Å (4 O), In at 1.94 Å (5 O)", "Bader_charge_e": -0.41}]}, "end_over_the_start_eV": {"r²SCAN": 1.48, "HSE06": 1.39, "DD-PBE0": 1.4, "HISS": 1.42, "HSE06, relaxed": 1.38}, "barrier_eV": {"r²SCAN": 1.77, "HSE06": 1.64, "DD-PBE0": 1.65, "HISS": 1.59, "HSE06, relaxed": 1.66}, "barrier's_range_across_methods": {"eV": 0.17, "percent_of_their_mean": 10}, "zero-point_change_eV": 0.08, "rates": {"100 °C": {"prefactor_THz": 0.33, "log10_of_the_rate_per_second": {"r²SCAN": -12.3, "HSE06": -10.6, "DD-PBE0": -10.7, "HISS": -10.0, "HSE06, relaxed": -10.8}, "range_in_decades": 2.3, "H's_rate_over_D's": 0.8}, "250 °C": {"prefactor_THz": 0.57, "log10_of_the_rate_per_second": {"r²SCAN": -5.2, "HSE06": -4.0, "DD-PBE0": -4.1, "HISS": -3.6, "HSE06, relaxed": -4.2}, "range_in_decades": 1.7, "H's_rate_over_D's": 1.0}, "400 °C": {"prefactor_THz": 0.75, "log10_of_the_rate_per_second": {"r²SCAN": -1.3, "HSE06": -0.4, "DD-PBE0": -0.5, "HISS": -0.1, "HSE06, relaxed": -0.5}, "range_in_decades": 1.3, "H's_rate_over_D's": 1.0}}}, {"hop": "H moves among the metals", "saddles_on_the_way": 1, "H_moves_Å": [5.94], "film's_change": {"furthest_move": "O by 0.85 Å", "move_over_0.5_Å": "1 O and 2 In", "bonds_broken": "4 In–O", "bonds_made": "4 In–O"}, "saddle": {"its_unstable_mode_moves_most": "H", "hydrogen": [{"nearest_O_Å": 2.252, "its_metals": "In at 1.86 Å (5 O), In at 1.91 Å (5 O)", "Bader_charge_e": -0.38}], "atoms_within_3.5_Å_of_the_moving_H_xyz": "H 0.00 0.00 0.00; In -0.02 1.64 -0.87; In -1.29 -1.21 -0.73; O 0.33 -2.20 0.34; O -2.25 0.59 -0.11; O 1.49 1.84 0.62; O 0.64 0.25 -2.38; O -0.35 -0.37 2.76; In 1.31 0.91 2.51; In -2.27 0.28 2.06; O -2.24 -1.76 1.42; O 2.75 -0.49 1.80; In -0.41 -2.48 2.38; In 2.52 -2.29 0.69", "imaginary_wavenumber_cm⁻¹": 37}, "end": {"hydrogen_is": "H on metal", "hydrogen": [{"nearest_O_Å": 2.519, "its_metals": "In at 1.88 Å (5 O), In at 2.08 Å (5 O), In at 2.29 Å (4 O)", "Bader_charge_e": -0.49}]}, "end_over_the_start_eV": {"r²SCAN": 0.79, "HSE06": 0.9, "DD-PBE0": 0.9, "HISS": 1.06}, "barrier_eV": {"r²SCAN": 1.79, "HSE06": 1.84, "DD-PBE0": 1.85, "HISS": 2.01}, "barrier's_range_across_methods": {"eV": 0.21, "percent_of_their_mean": 11}, "zero-point_change_eV": 0.0, "rates": {"100 °C": {"prefactor_THz": 8.7, "log10_of_the_rate_per_second": {"r²SCAN": -11.3, "HSE06": -12.0, "DD-PBE0": -12.1, "HISS": -14.2}, "range_in_decades": 2.9, "H's_rate_over_D's": 0.8}, "250 °C": {"prefactor_THz": 10.0, "log10_of_the_rate_per_second": {"r²SCAN": -4.3, "HSE06": -4.8, "DD-PBE0": -4.9, "HISS": -6.3}, "range_in_decades": 2.1, "H's_rate_over_D's": 0.9}, "400 °C": {"prefactor_THz": 11.0, "log10_of_the_rate_per_second": {"r²SCAN": -0.4, "HSE06": -0.8, "DD-PBE0": -0.8, "HISS": -2.0}, "range_in_decades": 1.6, "H's_rate_over_D's": 0.9}}, "notes": ["At the saddle, relaxing in HSE06 led to another structure, with a move of 1.5 Å, so that has no value.", "At the end, relaxing in HSE06 led to another structure, with a move of 0.6 Å, so that has no value."]}]}], "note_on_the_runs": "A run of rough relaxations has up to four, with the time of all and the steps of the longest.", "run_times": ["rough r²SCAN relaxations of a search, in our DFT code, 9 runs (145 atoms): 255 to 1,833 s each on 4 vCPUs (AMD EPYC, Intel Xeon).", "rough r²SCAN bands, with their saddles and descents, in our DFT code, 7 runs (145 atoms): 557 to 2,631 s each on 4 vCPUs (AMD EPYC, Intel Xeon).", "r²SCAN saddle search and single point, in our DFT code, 3 runs (145 atoms): 164 to 380 s each on 8 vCPUs (AMD EPYC, Intel Xeon).", "single points in HSE06, DD-PBE0, HISS, with the search for lower states, in our DFT code, 4 runs (145 atoms): 540 to 1,121 s each on 16 vCPUs (AMD EPYC, Intel Xeon).", "HSE06 saddle search and single point, in our DFT code, 2 runs (145 atoms): 584 to 2,435 s each on 16 vCPUs (AMD EPYC).", "r²SCAN relaxation and single point, in our DFT code, 2 runs (145 atoms): 172 to 192 s each on 8 vCPUs (AMD EPYC).", "HSE06 relaxation and single point, in our DFT code, 2 runs (145 atoms): 460 to 766 s each on 16 vCPUs (Intel Xeon).", "the whole cell's rough r²SCAN force constants, by finite differences, in our DFT code, 3 runs (145 atoms): 144 to 156 s each on one H100."]}